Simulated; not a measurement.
{"series": "Adsorption of the disubstituted silanes, SiH2X2, on fluorinated monoclinic HfO₂(-111), with 18.3 F per nm²", "what_changes": "the group X", "about": "These values are gathered from the members' own records, and the series may have further members that aren't given here. A pair of members is compared in the methods that have both. The methods disagree on it if two put it in opposite orders, each by more than any stated margin, and it's otherwise too close to tell if one is within that margin. Signs are counted likewise. A percentage is null where the mean size is within the margin. Agreement between methods doesn't show that they're right.", "quantities": [{"quantity": "adsorption energy, in eV", "methods_and_checks": ["Plane-wave PAW DFT, with one adsorbate in a periodic slab's cell. A learned potential proposed the poses, r²SCAN+rVV10 relaxed the best, and the other functionals took its lowest structure, which they relaxed again on metals and left as it was elsewhere, so another form may be lower in them. Each value is for the lowest structure found in which the adsorbate stays whole, counted from the clean slab and the free adsorbate, and is negative for binding. A member that reacted in every start, or in effect in its lowest structure, is missing. Reactions weren't searched for and no barrier was calculated, so a member with no remark on a lower product may be only metastable too. Members can also differ in their cell, as each one's coverage shows, and unlike surfaces in their slab's thickness and in how fully they're ended."], "members": [{"member": "SiH2(NMe2)2", "note": "0.8 per nm²; N bonded to the surface's Hf at 2.29 Å, with 2 Hf–O and 2 Hf–F bonds of the slab opened; counted from a metastable form of the clean slab; its class is unchecked against measurements", "r²SCAN+rVV10": -1.32, "rev-vdW-DF2": -1.22, "RPBE-D3": -1.4, "HSE06-D3": -1.35, "ωB97M-V": -1.47}, {"member": "SiH2(NEt2)2", "note": "0.6 per nm²; N bonded to the surface's Hf at 2.26 Å, with 3 Hf–O and 3 Hf–F bonds of the slab opened; counted from a metastable form of the clean slab; its class is unchecked against measurements", "r²SCAN+rVV10": -1.24, "rev-vdW-DF2": -1.17, "RPBE-D3": -1.62, "HSE06-D3": -1.41, "ωB97M-V": -1.33}, {"member": "SiH2(NHtBu)2", "note": "0.8 per nm²; H bonded to the surface's Hf at 2.08 Å, with 1 Hf–F bond of the slab opened; counted from a metastable form of the clean slab; its class is unchecked against measurements", "r²SCAN+rVV10": -1.14, "rev-vdW-DF2": -0.92, "RPBE-D3": -0.93, "HSE06-D3": -1.33, "ωB97M-V": -1.15}], "agreement": {"margin": 0.05, "all methods": {"on_each_member's_sign": {"agree": 3, "disagree": 0}, "on_each_pair's_order": {"agree": 1, "disagree": 1, "too_close_to_tell": 1}}, "rev-vdW-DF2 against r²SCAN+rVV10": {"on_each_member's_sign": {"agree": 3, "disagree": 0}, "on_each_pair's_order": {"agree": 2, "disagree": 0, "too_close_to_tell": 1}, "mean_difference": 0.13, "mean_absolute_difference_as_percent_of_the_mean_size": 10.5, "mean_absolute_difference_in_changes_between_members_as_percent_of_their_mean_size": 83.3}, "RPBE-D3 against r²SCAN+rVV10": {"on_each_member's_sign": {"agree": 3, "disagree": 0}, "on_each_pair's_order": {"agree": 2, "disagree": 1}, "mean_difference": -0.0833, "mean_absolute_difference_as_percent_of_the_mean_size": 18.1, "mean_absolute_difference_in_changes_between_members_as_percent_of_their_mean_size": 327.8}, "HSE06-D3 against r²SCAN+rVV10": {"on_each_member's_sign": {"agree": 3, "disagree": 0}, "on_each_pair's_order": {"agree": 1, "disagree": 1, "too_close_to_tell": 1}, "mean_difference": -0.13, "mean_absolute_difference_as_percent_of_the_mean_size": 10.5, "mean_absolute_difference_in_changes_between_members_as_percent_of_their_mean_size": 88.9}, "ωB97M-V against r²SCAN+rVV10": {"on_each_member's_sign": {"agree": 3, "disagree": 0}, "on_each_pair's_order": {"agree": 3, "disagree": 0}, "mean_difference": -0.0833, "mean_absolute_difference_as_percent_of_the_mean_size": 6.8, "mean_absolute_difference_in_changes_between_members_as_percent_of_their_mean_size": 77.8}}}]}